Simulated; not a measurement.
{"formula": "TaHTe2", "space_group": "R3m", "property": "effective masses", "method": {"name": "r²SCAN+rVV10 without spin–orbit coupling or phonons, as the bare bands' conductivity masses, averaged over each edge's carriers at 300 K", "program": "The DFT code and BoltzTraP2 26.3.1", "known_error": "In our tests against HSE06 with spin–orbit coupling, r²SCAN's mean masses were 8% off for the electrons of 12 semiconductors and 13% off for the holes of nine, which were mostly too light."}, "notes": ["A carrier's mass is the harmonic mean over directions.", "The distance to the next band is the least at one k-point, among the states within 0.1 eV of the edge.", "Spin–orbit coupling on its heavy atoms can change the masses markedly.", "Coordinates of k are in the reciprocal axes of the conventional cell.", "The remaining notes are on the crystal's structure and ground state.", "The gap in r²SCAN+rVV10 is typically 20 to 30% too narrow, by our tests.", "With spin–orbit coupling a gap in r²SCAN+rVV10 is usually too narrow, so it needn't be nearer the real one than the gap without."], "structure": {"cell": {"a": 3.595, "c": 22.119}, "sites": [["Ta", "3a", 0, 0, 0], ["H", "3a", 0, 0, 0.3331], ["Te", "3a", 0, 0, 0.5797], ["Te", "3a", 0, 0, 0.7535]], "relaxed_in": "r²SCAN+rVV10", "starting_structure": "a guess, made by putting other elements into a known structure and scaling its cell"}, "values": {"electron_mass_mₑ": 0.47, "electron_masses_by_direction_mₑ": {"in the ab plane": 0.48, "along c": 0.46}, "electron_density_of_states_mass_mₑ": 1.6, "effective_density_of_conduction_states_at_300_K_per_cm3": 4.9e+19, "conduction_bottom_at": "near k = (0.19, 0.19, 0)", "distance_to_the_next_conduction_band_eV": 0.93, "hole_mass_mₑ": 1.5, "hole_masses_by_direction_mₑ": {"in the ab plane": 1.0, "along c": 11}, "hole_density_of_states_mass_mₑ": 6.0, "effective_density_of_valence_states_at_300_K_per_cm3": 3.7e+20, "valence_top_at": "near k = (0.07, 0.02, 1.35)", "distance_to_the_next_valence_band_eV": 0.0}, "ground_state": {"method": "r²SCAN+rVV10", "program": "dft", "energy_above_hull_meV_per_atom": 0, "magnetic_order": "none"}, "run_times": {"this_property": ["r²SCAN+rVV10 single point with band energies, 7 runs (4 atoms, 100 k-points): from 7 s (bands at 80 k-points) to 34 s (bands at 320 k-points) on 4 vCPUs (Intel Xeon), summing to 2.1 min.", "BoltzTraP2, band interpolation and Boltzmann transport (4 atoms, 4 bands, 638 irreducible k-points): 58 s on 4 vCPUs (AMD EPYC).", "Together these used 12 vCPU-minutes."]}}